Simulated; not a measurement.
{"film": "amorphous In–Ti oxide (In:Ti = 5:1)", "defect": "an oxygen vacancy", "series": "Oxygen vacancies in amorphous In–Ti oxide (In:Ti = 5:1), from site to site", "method": "Plane-wave PAW DFT in our DFT code, at the one k-point (¼, ¼, ¼) and at the film's own fixed lattice. r²SCAN found the structures, with the middle of a smooth cutoff at 330 eV in the searches and then at 540 eV. HSE06, DD-PBE0 and HISS are single points at those structures, at 510 eV. DD-PBE0 has 1/ε∞ = 0.24 of exact exchange, by the film's calculated ε∞, and HISS is a double range-separated hybrid. An even number of electrons was relaxed without spin, and then tested for a lower magnetic state in r²SCAN, but in the hybrids' single points only at saddles with a narrow gap, and where Ti has about a fifth or more of r²SCAN's highest filled level. \"HSE06, relaxed\" is no single point, but has each structure converged again in HSE06. At each charge DFT relaxed starting structures about the site, and for a full shell that stayed there a learned potential proposed more. The lowest form at the site was taken, which needn't be the lowest in the cell. Where hops were searched, it then settled, step by step, into any lower minimum that it reaches with its electrons kept, either over less than 0.2 eV or, if that minimum is no hop away, by a way no higher than its lowest hop. Values are for the settled form unless they say otherwise. No search was made for single electrons on one or two Ti ions, which r²SCAN may not hold. A vacancy lies at that O site of the perfect film which is left over when all O are matched to those by the least movement, so it can move while trapped electrons stay on some of the same metals. An ionised one often settles at another site, and its main level then includes that move. Annealing, which wasn't done, would let an ionised one find lower sites and the glass close up further about it, and so raise its levels. Where no other start held two electrons, some moved metals or an O by 1 to 3 Å to make room for them, and how fast such a form arises is unknown. A hop moves an O or H by over 1.5 Å to another site, or changes what an H is bonded to. It keeps any trapped electrons at every minimum and saddle on its way, and in r²SCAN has a barrier back of at least 0.15 eV. Its barrier is r²SCAN's highest saddle over the start, with no zero-point energy or correction for images. Where it has several, those within 0.1 eV of that one were tested too, and some lower ones, as where its prefactor is large. Its rate adds the waiting time over any of them that lengthens the wait by a quarter or more in some method. An untested one may still be the slowest. A rate is along that one way, and counts no time in any minimum but the start. A hop's end may fall further. A single hop may be undone, so these aren't the activation energies of diffusion. Climbing-image nudged elastic bands (NEBs) ran towards the likeliest neighbouring minima. A saddle was sought at each hump, and any that converged was relaxed down both sides, until saddles, or NEBs with no hump, joined the two ends, or a few rounds had run. The lowest hops found are given, with each sort of end in turn. Rates are from harmonic transition-state theory with quantum modes and no thermal expansion, times Skodje and Truhlar's tunnelling factor for a parabolic barrier. A prefactor is one saddle's rate divided by exp(−barrier/kT), so it includes the zero-point energy, which the barrier leaves out. Every method's rate has r²SCAN's prefactor, in which any other mode within 15 cm⁻¹ of zero counts as 15. The modes are the whole cell's, at the lower cutoff. Structures and charges are r²SCAN's. A metal counts as bonded to O and to H within 2.65 and 2.45 Å for In and 2.55 and 2.3 Å for Ti. A bond to O is broken or made if it passes that by 0.15 Å on both sides. Coordinates are in Å from the O, the vacant site, the H or the middle of two H.", "film's_making": "The film is modelled by 6 cubic and periodic cells of 155 atoms, with no surface and no hydrogen of their own. They're fully oxidised (In at +3, Ti at +4), so no cation dopes them, and they have no carriers. A learned potential cooled each from a melt, at 30 K/ps from 1,900 to 700 K, at no pressure. Its cations began mixed at random, and cells so small can't show whether they would separate. 1 more of this film's cells was dropped for beginning to crystallise. r²SCAN relaxed the cells to zero pressure, though a cube keeps a shear stress, mostly of 1 to 2 GPa, and aged them: it put a vacancy (neutral, and +2) or a proton at each O, or a hydride beside each metal atom, relaxed, undid that and relaxed again, and kept forms that were over 0.04 eV lower with no O–O or metal–metal bond. A wider search can still find lower ones. A sputtered or ALD film isn't made so, and its structure may differ.", "known_errors": "A random sample of defects was repeated, across some tens of amorphous oxides of In or Sn with various other cations. At the same structures, 55 r²SCAN barriers differed in VASP by 0.04 eV (root mean square; 5% of their mean). Against the RPA at the same structures, 227 barriers differed by 14% of their mean in r²SCAN, 8% in HSE06, 7% in DD-PBE0 and 18% in HISS (root mean squares). On average r²SCAN's were 7% lower, and HISS's 7% higher. The following tests are of the same methods in amorphous In–Ga–Zn oxides, and not in this film. At 34 sites r²SCAN's search was repeated with twice the effort and another seed. Of their 50 lowest barriers, 37 stayed within 0.05 eV. The rest moved by a median of 24%, and three several-fold, mostly as the defect began in another form. At the full cutoff and with opposite finite differences, 12 hops' r²SCAN prefactors moved by 0.08 of a decade (root mean square; 20%), but the harmonic approximation itself wasn't tested. Converged again in cells eight times as large, in r²SCAN at the lower cutoff, 61 barriers moved by 0.10 eV (root mean square; 12% of their mean), and most where the defect rearranges the film widely. Nine more had saddles whose filled level lay over r²SCAN's conduction edge or within 0.3 eV of it, and at least four of those ionised. Even with their electrons kept at the defect, the nine fell by 25% on average (17% in HSE06 at those structures), and two by over 75%. ", "lab_check": "Nothing that this method gives for defects in this film has been checked against measurements. Against six measured amorphous oxides with Sn or Mg, HSE06's gaps were on average 31% too narrow, and HISS's and DD-PBE0's 12 and 15% off (root mean squares). What follows is of the same method in oxides of In, Ga and Zn alone. We found no measured barrier or rate that is known to be this defect's, so these values are unchecked. Models of films' anneals and transistors' drift that were built on like calculations have missed their tests against measurements.", "cell": {"atoms": "In50 Ti10 O95", "side_Å": 12.6, "film's_density_g/cm³": 6.37}, "site": "cell 4, site 154 (In3Ti), an O that was chosen at random, apart from its cell's others", "charges": [{"charge": "+2", "start": {"vacant_O_site_in_the_perfect_film,_which_isn't_the_chosen_one": {"its_metals_(and_how_many_O_each_has)": "Ti at 1.84 Å (5 O), In at 2.04 Å (6 O), In at 2.15 Å (7 O)", "Bader_charge_e": -1.23, "electron's_potential_energy_over_the_mean_at_O_eV": 0.36}}, "search": "34 relaxations at neighbouring places, 64 NEBs and 62 saddles", "hops": [{"hop": "the vacancy moves", "saddles_on_the_way": 1, "film's_change": {"furthest_move": "O by 1.83 Å", "move_over_0.5_Å": "10 O and 2 In", "bonds_broken": "7 In–O", "bonds_made": "9 In–O and 2 Ti–O"}, "saddle": {"its_unstable_mode_moves_most": "O", "moving_O's_metals": "In at 2.02 Å (6 O), In at 2.07 Å (5 O), In at 2.09 Å (5 O)", "atoms_within_3.5_Å_of_the_moving_O_xyz": "O 0.00 0.00 0.00; In -1.38 0.30 -1.44; In 2.00 -0.28 0.43; In -0.98 -0.14 1.83; O 1.06 -0.06 2.41; O 0.37 -1.07 -2.50; O -2.66 -0.77 0.61; O -1.20 1.92 1.96; O -2.24 2.13 -0.83; Ti -0.15 3.21 0.85; O 3.06 -0.30 -1.33; O 2.77 1.63 1.00; In -2.04 -2.75 0.26", "imaginary_wavenumber_cm⁻¹": 86}, "end": {"metals_about_the_emptied_site": "In4"}, "end_over_the_start_eV": {"r²SCAN": 0.53, "HSE06": 0.63, "DD-PBE0": 0.62, "HISS": 0.71, "HSE06, relaxed": 0.64}, "barrier's_range_across_methods": {"eV": 0.14, "percent_of_their_mean": 15}, "repeats": [{"method": "r²SCAN in VASP 6.6.1, with its usual PAW potentials (In_d, Ti_sv, O and H), at 600 eV and at the same k-point and structures. Where a filled level lies within 0.5 eV of the conduction edge, the lower of a singlet and a triplet is taken. A charged cell's PBEsol start warns of BRMIX, as it begins from neutral atoms.", "barrier_eV": 0.85}], "zero-point_change_eV": -0.03, "rates": {"100 °C": {"prefactor_THz": 15.0, "log10_of_the_rate_per_second": {"r²SCAN": 1.2, "HSE06": 0.5, "DD-PBE0": 0.5, "HISS": -0.7, "HSE06, relaxed": 0.0}, "range_in_decades": 1.9}, "250 °C": {"prefactor_THz": 13.0, "log10_of_the_rate_per_second": {"r²SCAN": 4.6, "HSE06": 4.1, "DD-PBE0": 4.1, "HISS": 3.2, "HSE06, relaxed": 3.7}, "range_in_decades": 1.3}, "400 °C": {"prefactor_THz": 12.0, "log10_of_the_rate_per_second": {"r²SCAN": 6.5, "HSE06": 6.1, "DD-PBE0": 6.1, "HISS": 5.4, "HSE06, relaxed": 5.8}, "range_in_decades": 1.0}}}, {"hop": "the vacancy moves", "saddles_on_the_way": 1, "film's_change": {"furthest_move": "O by 2.57 Å", "move_over_0.5_Å": "9 O and 1 Ti", "bonds_broken": "3 In–O and 1 Ti–O", "bonds_made": "7 In–O and 1 Ti–O"}, "saddle": {"its_unstable_mode_moves_most": "Ti", "moving_O's_metals": "In at 2.15 Å (5 O), Ti at 2.18 Å (6 O), In at 2.24 Å (7 O)", "atoms_within_3.5_Å_of_the_moving_O_xyz": "O 0.00 0.00 0.00; In -1.63 0.52 -1.30; Ti -0.64 -0.50 2.02; In 1.42 1.72 0.22; O 0.17 1.07 2.40; In 1.59 -0.51 -2.26; O 2.64 0.00 0.99; O 0.13 1.16 -2.63; In 2.00 -2.00 0.75; O -2.31 0.33 1.98; O -2.36 1.95 0.09; O 0.44 -1.93 2.34; O -2.31 -1.45 -1.45; O 0.47 -3.22 0.03; O -0.26 3.14 1.17; O 2.66 1.17 -1.70; In -1.57 -3.02 -0.24; O -2.12 -2.13 1.63; Ti -1.74 2.18 2.06", "imaginary_wavenumber_cm⁻¹": 85}, "end": {"metals_about_the_emptied_site": "In3Ti"}, "end_over_the_start_eV": {"r²SCAN": 0.67, "DD-PBE0": 0.87, "HISS": 1.11, "HSE06, relaxed": 0.88}, "barrier_eV": {"HSE06": 1.09, "DD-PBE0": 1.08, "HISS": 1.23, "HSE06, relaxed": 1.11}, "barrier's_range_across_methods": {"eV": 0.28, "percent_of_their_mean": 25}, "zero-point_change_eV": -0.06, "rates": {"100 °C": {"prefactor_THz": 65.0, "log10_of_the_rate_per_second": {"r²SCAN": 1.0, "HSE06": -0.9, "DD-PBE0": -0.7, "HISS": -2.8, "HSE06, relaxed": -1.1}, "range_in_decades": 3.7}, "250 °C": {"prefactor_THz": 54.0, "log10_of_the_rate_per_second": {"r²SCAN": 4.6, "HSE06": 3.2, "DD-PBE0": 3.3, "HISS": 1.9, "HSE06, relaxed": 3.1}, "range_in_decades": 2.7}, "400 °C": {"prefactor_THz": 49.0, "log10_of_the_rate_per_second": {"r²SCAN": 6.6, "HSE06": 5.5, "DD-PBE0": 5.6, "HISS": 4.5, "HSE06, relaxed": 5.4}, "range_in_decades": 2.1}}}, {"hop": "the vacancy moves", "saddles_on_the_way": 1, "film's_change": {"furthest_move": "O by 2.36 Å", "move_over_0.5_Å": "4 O and 1 In", "bonds_broken": "2 In–O and 1 Ti–O", "bonds_made": "6 In–O"}, "saddle": {"its_unstable_mode_moves_most": "O", "moving_O's_metals": "Ti at 1.83 Å (6 O), In at 2.01 Å (6 O)", "imaginary_wavenumber_cm⁻¹": 84}, "end": {"metals_about_the_emptied_site": "InTi2"}, "end_over_the_start_eV": {"r²SCAN": 0.7, "HSE06": 0.65, "DD-PBE0": 0.66, "HISS": 0.58, "HSE06, relaxed": 0.67}, "barrier_eV": {"HISS": 0.95, "HSE06, relaxed": 1.0}, "barrier's_range_across_methods": {"eV": 0.05, "percent_of_their_mean": 5}, "zero-point_change_eV": 0.02, "rates": {"100 °C": {"prefactor_THz": 1.9, "log10_of_the_rate_per_second": {"r²SCAN": -1.1, "HSE06": -0.9, "DD-PBE0": -0.9, "HISS": -0.5, "HSE06, relaxed": -1.2}, "range_in_decades": 0.7}, "250 °C": {"prefactor_THz": 2.0, "log10_of_the_rate_per_second": {"r²SCAN": 2.8, "HSE06": 2.9, "DD-PBE0": 2.9, "HISS": 3.2, "HSE06, relaxed": 2.7}, "range_in_decades": 0.5}, "400 °C": {"prefactor_THz": 2.1, "log10_of_the_rate_per_second": {"r²SCAN": 4.9, "HSE06": 5.1, "DD-PBE0": 5.0, "HISS": 5.3, "HSE06, relaxed": 4.9}, "range_in_decades": 0.4}}}]}, {"charge": "0", "start": {"vacant_O_site_in_the_perfect_film": {"its_metals_(and_how_many_O_each_has)": "In at 2.12 Å (6 O), In at 2.13 Å (6 O), In at 2.14 Å (6 O), Ti at 2.15 Å (6 O)", "Bader_charge_e": -1.28, "electron's_potential_energy_over_the_mean_at_O_eV": -0.03}, "trapped_electrons": {"of_the_highest_filled_level": "In with 3 O has 24% (and gains 0.82 e), In with 5 O has 9% (and gains 0.27 e)", "closest_of_those_metals": "In–In at 2.98 Å, against 3.20 in the perfect film"}}, "search": "14 relaxations at neighbouring places, 13 NEBs and 13 saddles", "ionising": "It can give electrons to the conduction band. In r²SCAN the lowest such way found has its top 0.48 eV over the start. That is only an upper bound, and has no rate, since the band lies well over its true edge at this k-point. That way is lower than any hop that was found at this charge, so in r²SCAN it would probably ionise first.", "hops": [{"hop": "the vacancy moves", "saddles_on_the_way": 2, "film's_change": {"furthest_move": "O by 2.89 Å", "move_over_0.5_Å": "2 O", "bonds_broken": "4 In–O", "bonds_made": "4 In–O and 1 Ti–O"}, "saddle": {"its_unstable_mode_moves_most": "O", "moving_O's_metals": "In at 2.08 Å (5 O), In at 2.11 Å (5 O), In at 2.18 Å (6 O)", "atoms_within_3.5_Å_of_the_moving_O_xyz": "O 0.00 0.00 0.00; In 1.42 -1.08 -1.06; In -1.80 -0.25 1.07; In 1.31 1.67 0.47; O -1.90 1.79 0.50; O 0.06 2.38 -1.30; Ti -1.63 1.84 -1.36; O 2.45 0.85 -1.44; O -1.62 -2.35 0.89; In 1.87 -1.36 2.17; O 0.38 -2.90 -1.36; O -1.61 0.59 -2.91; In -1.79 -2.75 -1.17; O 0.30 2.97 1.83", "imaginary_wavenumber_cm⁻¹": 106}, "end": {"trapped_electrons": {"of_the_highest_filled_level": "In with 4 O has 20% (and gains 0.60 e), In with 4 O has 14% (and gains 0.49 e), In with 5 O has 5% (and gains 0.15 e)", "closest_of_those_metals": "In–In at 3.12 Å, against 3.15 in the perfect film"}, "metals_about_the_emptied_site": "In4"}, "end_over_the_start_eV": {"r²SCAN": 0.18, "HSE06": 0.22, "DD-PBE0": 0.21, "HISS": 0.15, "HSE06, relaxed": 0.21}, "barrier_eV": {"HSE06": 1.38, "DD-PBE0": 1.38, "HISS": 1.57, "HSE06, relaxed": 1.37}, "barrier's_range_across_methods": {"eV": 0.31, "percent_of_their_mean": 22}, "repeats": [{"method": "r²SCAN in VASP 6.6.1, with its usual PAW potentials (In_d, Ti_sv, O and H), at 600 eV and at the same k-point and structures. Where a filled level lies within 0.5 eV of the conduction edge, the lower of a singlet and a triplet is taken. A charged cell's PBEsol start warns of BRMIX, as it begins from neutral atoms.", "barrier_eV": 1.27}], "zero-point_change_eV": -0.02, "rates": {"100 °C": {"prefactor_THz": 15.0, "log10_of_the_rate_per_second": {"r²SCAN": -3.9, "HSE06": -5.5, "DD-PBE0": -5.5, "HISS": -8.0, "HSE06, relaxed": -5.3}, "range_in_decades": 4.1}, "250 °C": {"prefactor_THz": 14.0, "log10_of_the_rate_per_second": {"r²SCAN": 1.0, "HSE06": -0.2, "DD-PBE0": -0.2, "HISS": -2.0, "HSE06, relaxed": 0.0}, "range_in_decades": 3.0}, "400 °C": {"prefactor_THz": 14.0, "log10_of_the_rate_per_second": {"r²SCAN": 3.7, "HSE06": 2.8, "DD-PBE0": 2.8, "HISS": 1.4, "HSE06, relaxed": 2.9}, "range_in_decades": 2.3}}}], "notes": ["The search went on past any minimum in which its electrons stayed on the same two metals, or in the same lone pair of a Sn, Sb or Ge, and counted that as its own site."]}], "note_on_the_runs": "A run of rough relaxations has up to four, with the time of all and the steps of the longest.", "run_times": ["rough r²SCAN relaxations of a search, in our DFT code, 18 runs (154 atoms): 156 to 1,992 s each on 4 vCPUs (AMD EPYC, Intel Xeon).", "rough r²SCAN bands, with their saddles and descents, in our DFT code, 77 runs (154 atoms): 193 to 4,860 s each on 4 vCPUs (AMD EPYC, AMD EPYC 9755, Intel Xeon).", "r²SCAN saddle search and single point, in our DFT code, 5 runs (154 atoms): 208 to 534 s each on 8 vCPUs (AMD EPYC, Intel Xeon).", "single points in HSE06, DD-PBE0, HISS, with the search for lower states, in our DFT code, 8 runs (154 atoms): 43 to 121 s each on one H100.", "HSE06 saddle search and single point, in our DFT code, 4 runs (154 atoms): 32 to 42 s each on one H100.", "r²SCAN relaxation and single point, in our DFT code, 4 runs (154 atoms): 199 to 706 s each on 8 vCPUs (AMD EPYC, AMD EPYC 9755, Intel Xeon).", "HSE06 relaxation and single point, in our DFT code, 4 runs (154 atoms): 22 to 25 s each on one H100.", "the whole cell's rough r²SCAN force constants, by finite differences, in our DFT code, 6 runs (154 atoms): 144 to 164 s each on one H100."]}